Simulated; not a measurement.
{"formula": "Sr7CaRh2O12", "space_group": "R32", "property": "a calculation that gave no result", "of": {"calculation": "piezoelectricity"}, "method": {"name": "piezoelectricity, for the crystal as relaxed in r²SCAN", "program": "dft"}, "notes": ["Perturbation theory here doesn't take r²SCAN with spin. So this calculation moves atoms for the vibrations and the Born charges, and takes the electronic permittivity from HSE06, or failing that from PBEsol. It also repeats the whole in PBEsol, for comparison. But where the gap on the k-mesh is under 0.3 eV, it first relaxes the crystal again, with a U or in PBEsol, and in PBEsol perturbation theory gives everything.", "The remaining notes are on the crystal's structure and ground state.", "r²SCAN can choose the wrong magnetic order, or give one to a crystal that really has none."], "caution": "Some of these results are doubtful; see the notes after them.", "structure": {"cell": {"a": 9.723, "c": 11.646}, "sites": [["Sr", "3a", 0, 0, 0], ["Sr", "9d", 0.3672, 0, 0], ["Sr", "9e", 0.635, 0, 0.5], ["Ca", "3b", 0, 0, 0.5], ["Rh", "6c", 0, 0, 0.2536], ["O", "18f", 0.0252, 0.1828, 0.1523], ["O", "18f", 0.025, 0.8445, 0.6436]], "relaxed_in": "r²SCAN", "starting_structure": "a guess, made by putting other elements into another crystal's structure, and relaxing or resizing it with learned potentials"}, "ground_state": {"method": "r²SCAN", "program": "dft", "energy_above_hull_meV_per_atom": 2, "magnetic_order": "ferromagnetic"}, "notes_on_the_results": {"notes": ["Those differ slightly, which adds to the error of any difference between the runs, and can by itself fail a check.", "Under a small strain the magnetic atoms' orbitals changed their filling, so the response couldn't be followed.", "The remaining notes are on the crystal's structure and ground state.", "A distortion to a lower symmetry strains the crystal by up to 0.8% and shifts atoms by up to 0.04 Å, which is averaged out in the structure that is given.", "Without a U, the gap in r²SCAN of a compound with moments on an open d shell can be several times too narrow.", "The ground state leaves out spin–orbit coupling, which is strong on Rh, and can change or remove the moments, and with them the order and any gap."]}, "run_times": {"this_calculation": ["PBEsol+U single point, 8 runs (22 atoms, spin-polarised): from 24 s (16 k-points, light settings) to 67 s (32 k-points) on 4 vCPUs (Intel Xeon), summing to 5.5 min.", "PBEsol+U single point (22 atoms, 128 k-points, spin-polarised): 46 s on 16 vCPUs (Intel Xeon).", "PBEsol+U search for the lowest filling of the orbitals, 2 runs (22 atoms, 12 k-points, spin-polarised, light settings): 32 s to 7.1 min each on 4 vCPUs (Intel Xeon).", "PBEsol+U relaxation, 2 runs (22 atoms, spin-polarised): 45 s (128 k-points, 2 steps) and 60 s (54 k-points, 7 steps) on 16 vCPUs (Intel Xeon).", "PBEsol+U single point (22 atoms, 16 k-points, spin-polarised, light settings): 52 s on 4 vCPUs (Intel Xeon).", "PBEsol+U single point with band energies, 2 runs (22 atoms, 128 k-points, spin-polarised): 35 s (bands at 129 k-points) and 49 s (bands at 5 k-points) on 16 vCPUs.", "PBEsol+U DFPT Γ-point phonons, permittivity and Born charges with their ground state (22 atoms, 128 k-points, further k-points of its own for the field's response, spin-polarised): 15 min on 16 vCPUs (Intel Xeon).", "PBEsol+U single point with Berry-phase polarisation, 6 runs (22 atoms, 7×7×7 k-mesh, spin-polarised): 64 s to 2.1 min each on 16 vCPUs (Intel Xeon), summing to 9.1 min.", "Together these used 8.4 vCPU-hours."]}}